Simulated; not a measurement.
{"material": "C2/c Ta₆S(10-1) on Pca2₁ HfO₂(100)", "family": "metals on semiconductors and insulators", "design": {"substrate": "HfO2 Pca2_1", "film": "Ta6S", "fit": 1}, "method": "One abrupt interface between two stoichiometric slabs in vacuum, at 0 K, with the film strained to the substrate. Indices are on the axes of each space group's standard setting. Each crystal was relaxed beforehand in r²SCAN+rVV10 in VASP. The learned potential PET-MAD ranked its faces and endings, and with D3 chose the arrangement, and but for magnetic metals and some other magnets set the film's thinning and inner displacements and each slab's far face, which DFT holds as they are. r²SCAN+rVV10 in our DFT code (PAW, 480 eV, dipole correction) relaxed up to 6 Å on each side of the interface, and the same atoms of each slab alone, for up to three pairs of endings. The values are those of the pair with the highest work of separation less the cost of its two cuts, which is the potential's less what the bare slabs gain in DFT. Band edges are those of the unstrained bulk crystals in HSE06, plus any spin–orbit shift from r²SCAN in VASP, lined up by the atoms' potentials in each slab's middle, and followed to the interface along any field there.", "check_against_measurements": {"summary": "The barriers were compared with published measurements on 249 pairs, whatever face was measured and with a pair's two barriers related by its measured gap, and were 0.45 eV off for electrons and 0.53 for holes (root mean square), with the largest misses on wide gaps. Their differences between two substrates under one metal beat predicting none, though for electrons only narrowly without the gaps of over 5 eV, but those between two metals on one substrate didn't: they were 0.44 eV off against 0.38, though 70% of those measured at 0.2 eV or more had the right sign. The works were compared with those of 62 pairs, mostly from liquid drops on ceramics or glass and then raised by 28% (the median by which the solid metals' calculated surface energies exceed their liquids' measured surface tensions), and were 0.76 J/m² too high on average, most of all on nitrides, SiC and diamond, and their differences were worse than predicting none (1.04 against 0.54 J/m²). The dipole is unchecked. Where two metals' barriers were calculated to differ by 0.65 eV or more, the measured difference was typically a third of that, so a ranking of metals is the calculation's, and may not hold in real contacts. The 25 electron barriers that were calculated at 0.6 eV or less, with 1.5 eV or more for holes, were 0.5 eV too low on average. About a fifth of the library was added after this comparison: most of its magnets, ordered alloys and semimetals, every crystal of over 24 atoms, and those with Pr, Nd or a noble gas. Eleven electron barriers with those metals, seven of them Cr's, were then 0.77 eV off, or 0.43 without Cr on BN, which was 2.2 eV too low. Three more were stopped unfinished.", "properties": {"electron barrier": {"bar": "missed, with an error in a change of substrate of 0.63 eV, against a bar of 0.40 and 1.31 for predicting no change", "least_change_taken_as_resolved": "0.65 eV"}, "hole barrier": {"bar": "missed, with an error in a change of substrate of 0.80 eV, against a bar of 0.40 and 1.71 for predicting no change", "least_change_taken_as_resolved": "0.8 eV"}}, "failed": {"a barrier's change between two metals on one substrate": "an error of 0.44 eV, against a bar of 0.40 and 0.38 for predicting no change", "work of separation": "an error in a change of 1.04 J/m², against a bar of 0.45 and 0.54 for predicting no change"}}, "known_limit": "Against measurements of liquid metals on crystals with a gap, this method's works of separation did worse than predicting no change. They are those of ideal, clean faces, and can be many times the measured ones, above all on diamond, SiC and nitrides.", "warnings": ["Only those faces of Ta₆S that have small cells were tried, so it may have one of lower energy.", "Nothing tests how far the two crystals would react in time, or whether this interface could be grown. Other faces, endings or oxygen contents can give very different values."], "caution": "Some of these results are doubtful; see the notes after them.", "substrate": {"formula": "HfO2", "space_group": "Pca2_1", "lattice_lengths_A": [5.223, 5.015, 5.037], "face": "(100)", "cells_in_the_ending": 1, "outer_planes_before_relaxing": "O, O at 0.5 Å, Hf at 1.1 Å, Hf at 1.4 Å (the cut goes through a plane of O₂, and leaves it partly filled, with O)", "on_the_relaxed_bare_face": "each element's outermost atom lies at a depth of 0.0 Å for O and 0.9 Å for Hf", "hse06_gap_eV": 6.04, "r2scan_rvv10_gap_without_spin_orbit_coupling_eV": 4.95, "spin_orbit_coupling_included": true, "bare_ionisation_energy_eV": 8.79, "bare_electron_affinity_eV": 2.75}, "film": {"formula": "Ta6S", "space_group": "C2/c", "lattice_lengths_A": [14.161, 5.256, 14.791], "face": "(10-1)", "cells_in_the_ending": 1, "outer_planes_before_relaxing": "Ta₂, Ta₂ at 0.3 Å, Ta₂S₂ at 0.8 Å, Ta₂ at 1.2 Å", "on_the_relaxed_bare_face": "each element's outermost atom lies at a depth of 0.0 Å for Ta and 0.3 Å for S", "note": "The lattice lengths are the unstrained crystal's, and the bare levels the strained film's.", "bare_work_function_eV": 3.86}, "fit": "1 cell of Ta₆S(10-1) on 3 of HfO₂(100), with [010] along [001], in 75.8 Å² and 182 atoms; the film is strained by +0.9% and −4.2% in the plane and +1.9% along its normal", "values": {"electron_barrier_eV": 1.54, "hole_barrier_eV": 4.5, "work_of_separation_J_per_m2": 2.26, "shortest_distance_across_A": 2.08, "interface_dipole_eV": -0.43}, "standard_errors": {}, "definitions": {"electron_barrier_eV": "The substrate's conduction edge less the Fermi level.", "hole_barrier_eV": "The Fermi level less the substrate's valence edge.", "work_of_separation_J_per_m2": "The energy to part the interface into two relaxed slabs, with the film still strained.", "shortest_distance_across_A": "The shortest distance between an atom of the substrate and one of the film.", "interface_dipole_eV": "How far joining raises the film's levels against the substrate's, from where a common vacuum level puts them."}, "search": ["the learned potential PET-MAD, with D3's dispersion, relaxed 32 placings, and has a work of separation of 2.34 J/m² for this one", "HfO₂ ends, before relaxing and in one cell of its face, in O, O at 0.5 Å, Hf at 1.1 Å, Hf at 1.4 Å (the cut goes through a plane of O₂, and leaves it partly filled, with O)", "Ta₆S ends, before relaxing and in one cell of its face, in Ta₂, Ta₂ at 0.3 Å, Ta₂S₂ at 0.8 Å, Ta₂ at 1.2 Å"], "other_endings": [], "bonding": "shortest distance across 2.08 Å (Ta–O, the film's atom first); contacts within 1.17 times their covalent radii and 0.7 Å of both atoms' shortest: Ta–O 11.9 per nm² at 2.08–2.36 Å, S–Hf 1.3 per nm² at 2.90 Å, Ta–Hf 1.3 per nm² at 3.71 Å", "structure": {"cell_A": [[0.0, 5.037, 0.0], [-15.044, 0.0, 0.0], [0.0, 0.0, 44.8]], "symbols": "O O Hf Hf O O O O Hf Hf O O O O Hf Hf O O O O Hf Hf O O O O Hf Hf O O O O Hf Hf O O O O Hf Hf O O O O Hf Hf O O O O Hf Hf O O O O Hf Hf O O O O Hf Hf O O O O Hf Hf O O O O Hf Hf O O O O Hf Hf O O O O Hf Hf O O O O Hf Hf O O O O Hf Hf O O O O Hf Hf O O O O Hf Hf O O O O Hf Hf O O O O Hf Hf O O Ta Ta Ta Ta S S Ta Ta Ta Ta Ta Ta Ta Ta Ta Ta Ta Ta Ta Ta Ta Ta S S Ta Ta Ta Ta Ta Ta Ta Ta S S Ta Ta Ta Ta Ta Ta Ta Ta Ta Ta Ta Ta Ta Ta Ta Ta S S Ta Ta Ta Ta", "substrate_atoms": 126, "positions_from_the_learned_potential_A": [[-5.0, 3.82, 7.2], [-7.57, 1.13, 7.39], [-8.83, 2.53, 8.13], [-6.24, 4.99, 8.32], [-7.31, 3.43, 9.0], [-9.95, 1.29, 9.25], [-9.92, 3.79, 9.79], [-7.29, 0.84, 10.13], [-6.21, 2.52, 10.72], [-8.85, 5.01, 11.05], [-7.85, 3.27, 11.62], [-5.2, 1.26, 12.04], [-5.21, 3.77, 12.35], [-7.88, 0.69, 12.84], [-8.86, 2.52, 13.35], [-6.18, 0.0, 13.7], [-7.16, 3.21, 14.21], [-9.83, 1.26, 14.75], [-9.83, 3.78, 14.91], [-7.16, 0.69, 15.45], [-6.18, 2.52, 15.97], [-8.86, 0.0, 16.31], [-7.88, 3.21, 16.82], [-5.22, 1.26, 17.36], [-5.22, 3.78, 17.52], [-7.88, 0.69, 18.06], [-8.86, 2.52, 18.58], [-6.18, 0.0, 18.92], [-7.16, 3.21, 19.44], [-9.85, 1.26, 20.0], [-9.84, 3.78, 20.22], [-7.21, 0.72, 20.68], [-6.24, 2.51, 21.18], [-8.88, 5.04, 21.55], [-7.86, 3.27, 22.15], [-5.14, 1.29, 22.45], [-5.17, 3.83, 22.87], [-7.81, 0.79, 23.25], [-8.88, 2.42, 23.9], [-6.18, 0.12, 24.08], [-7.41, 3.59, 24.79], [-9.77, 0.96, 25.18], [-15.03, 3.82, 7.2], [-2.55, 1.13, 7.39], [-3.81, 2.53, 8.13], [-1.22, 4.99, 8.32], [-2.29, 3.43, 9.0], [-4.93, 1.29, 9.25], [-4.91, 3.79, 9.79], [-2.28, 0.84, 10.13], [-1.2, 2.52, 10.72], [-3.84, 5.01, 11.05], [-2.84, 3.27, 11.62], [-0.18, 1.26, 12.04], [-0.19, 3.77, 12.35], [-2.87, 0.69, 12.84], [-3.85, 2.52, 13.35], [-1.17, 0.0, 13.7], [-2.15, 3.21, 14.21], [-4.81, 1.26, 14.75], [-4.81, 3.78, 14.91], [-2.15, 0.69, 15.45], [-1.17, 2.52, 15.97], [-3.85, 0.0, 16.31], [-2.87, 3.21, 16.82], [-0.2, 1.26, 17.36], [-0.2, 3.78, 17.52], [-2.87, 0.69, 18.06], [-3.85, 2.52, 18.58], [-1.17, 0.0, 18.92], [-2.15, 3.21, 19.44], [-4.83, 1.25, 19.95], [-4.83, 3.76, 20.19], [-2.16, 0.73, 20.73], [-1.15, 2.53, 21.17], [-3.87, 0.01, 21.48], [-2.79, 3.3, 22.12], [-0.12, 1.28, 22.51], [-0.16, 3.79, 22.83], [-2.94, 0.78, 23.43], [-3.82, 2.55, 23.78], [-1.19, 0.06, 24.0], [-2.35, 3.5, 24.82], [-5.47, 1.84, 24.81], [-10.01, 3.82, 7.2], [-12.58, 1.13, 7.39], [-13.84, 2.53, 8.13], [-11.25, 4.99, 8.32], [-12.32, 3.43, 9.0], [-14.96, 1.29, 9.25], [-14.93, 3.79, 9.79], [-12.31, 0.84, 10.13], [-11.23, 2.52, 10.72], [-13.87, 5.01, 11.05], [-12.86, 3.27, 11.62], [-10.21, 1.26, 12.04], [-10.22, 3.77, 12.35], [-12.9, 0.69, 12.84], [-13.88, 2.52, 13.35], [-11.19, 0.0, 13.7], [-12.18, 3.21, 14.21], [-14.84, 1.26, 14.75], [-14.84, 3.78, 14.91], [-12.18, 0.69, 15.45], [-11.19, 2.52, 15.97], [-13.88, 0.0, 16.31], [-12.9, 3.21, 16.82], [-10.23, 1.26, 17.36], [-10.23, 3.78, 17.52], [-12.9, 0.69, 18.06], [-13.88, 2.52, 18.58], [-11.19, 0.0, 18.92], [-12.18, 3.21, 19.44], [-14.85, 1.26, 19.97], [-14.82, 3.79, 20.19], [-12.2, 0.74, 20.73], [-11.18, 2.5, 21.21], [-13.87, 0.01, 21.53], [-12.79, 3.33, 22.2], [-10.22, 1.25, 22.61], [-10.21, 3.77, 22.97], [-12.89, 0.78, 23.52], [-13.81, 2.59, 23.88], [-11.25, 4.91, 24.28], [-12.36, 3.37, 25.05], [-0.33, 1.71, 24.94], [-11.45, 3.49, 37.6], [-3.92, 4.43, 37.59], [-5.28, 1.96, 37.49], [-12.8, 0.91, 37.5], [-7.77, 2.06, 37.33], [-0.25, 0.82, 37.33], [-2.42, 1.92, 36.82], [-9.95, 0.95, 36.83], [-14.2, 3.44, 36.59], [-6.67, 4.47, 36.58], [-9.37, 3.52, 35.61], [-1.84, 4.38, 35.6], [-4.42, 0.68, 35.16], [-11.95, 2.19, 35.17], [-11.98, 4.72, 35.13], [-4.46, 3.2, 35.12], [-7.02, 1.89, 34.87], [-14.54, 0.99, 34.86], [-2.1, 1.96, 33.77], [-9.62, 0.91, 33.77], [-14.05, 3.41, 33.45], [-6.53, 4.51, 33.45], [-8.62, 3.21, 33.32], [-1.1, 4.71, 33.31], [-11.01, 3.41, 32.86], [-3.5, 4.51, 32.85], [-4.91, 1.87, 32.53], [-12.4, 1.0, 32.53], [-14.95, 1.01, 31.58], [-7.46, 1.88, 31.58], [-8.83, 4.53, 31.22], [-1.27, 3.38, 31.26], [-11.23, 4.69, 30.76], [-3.7, 3.19, 30.85], [-5.82, 4.55, 30.69], [-13.3, 3.35, 30.67], [-2.71, 0.85, 30.36], [-10.24, 2.02, 30.26], [-12.83, 0.91, 29.25], [-5.37, 2.01, 29.38], [-7.86, 3.32, 28.9], [-0.28, 4.61, 28.98], [-0.31, 2.09, 28.91], [-7.9, 0.81, 28.86], [-10.46, 4.51, 28.44], [-2.86, 3.39, 28.63], [-5.49, 4.67, 27.72], [-13.01, 3.32, 27.29], [-2.41, 0.75, 27.47], [-9.84, 2.12, 27.04], [-12.13, 0.84, 26.87], [-4.39, 2.11, 27.14], [-14.62, 0.68, 26.56], [-6.72, 2.26, 26.44], [-8.41, 4.65, 26.34], [-0.97, 3.31, 26.38]], "relaxed_positions_A": [[-5.0, 3.82, 7.2], [-7.57, 1.13, 7.39], [-8.83, 2.53, 8.13], [-6.24, 4.99, 8.32], [-7.31, 3.43, 9.0], [-9.95, 1.29, 9.25], [-9.92, 3.79, 9.79], [-7.29, 0.84, 10.13], [-6.21, 2.52, 10.72], [-8.85, 5.01, 11.05], [-7.85, 3.27, 11.62], [-5.2, 1.26, 12.04], [-5.21, 3.77, 12.35], [-7.88, 0.69, 12.84], [-8.86, 2.52, 13.35], [-6.18, 0.0, 13.7], [-7.16, 3.21, 14.21], [-9.83, 1.26, 14.75], [-9.83, 3.78, 14.91], [-7.16, 0.69, 15.45], [-6.18, 2.52, 15.97], [-8.86, 0.0, 16.31], [-7.88, 3.21, 16.82], [-5.22, 1.26, 17.36], [-5.22, 3.78, 17.52], [-7.88, 0.69, 18.06], [-8.86, 2.52, 18.58], [-6.18, 0.0, 18.92], [-7.16, 3.21, 19.44], [-9.83, 1.25, 19.96], [-9.84, 3.77, 20.19], [-7.19, 0.7, 20.65], [-6.22, 2.51, 21.21], [-8.85, 5.01, 21.56], [-7.86, 3.24, 22.11], [-5.15, 1.26, 22.41], [-5.16, 3.81, 22.85], [-7.81, 0.76, 23.22], [-8.88, 2.37, 23.94], [-6.2, 0.07, 24.1], [-7.42, 3.56, 24.75], [-9.84, 0.93, 25.13], [-15.03, 3.82, 7.2], [-2.55, 1.13, 7.39], [-3.81, 2.53, 8.13], [-1.22, 4.99, 8.32], [-2.29, 3.43, 9.0], [-4.93, 1.29, 9.25], [-4.91, 3.79, 9.79], [-2.28, 0.84, 10.13], [-1.2, 2.52, 10.72], [-3.84, 5.01, 11.05], [-2.84, 3.27, 11.62], [-0.18, 1.26, 12.04], [-0.19, 3.77, 12.35], [-2.87, 0.69, 12.84], [-3.85, 2.52, 13.35], [-1.17, 0.0, 13.7], [-2.15, 3.21, 14.21], [-4.81, 1.26, 14.75], [-4.81, 3.78, 14.91], [-2.15, 0.69, 15.45], [-1.17, 2.52, 15.97], [-3.85, 0.0, 16.31], [-2.87, 3.21, 16.82], [-0.2, 1.26, 17.36], [-0.2, 3.78, 17.52], [-2.87, 0.69, 18.06], [-3.85, 2.52, 18.58], [-1.17, 0.0, 18.92], [-2.15, 3.21, 19.44], [-4.81, 1.24, 19.91], [-4.82, 3.76, 20.17], [-2.15, 0.71, 20.7], [-1.14, 2.53, 21.19], [-3.86, -0.01, 21.49], [-2.79, 3.27, 22.11], [-0.13, 1.26, 22.47], [-0.15, 3.78, 22.81], [-2.96, 0.76, 23.41], [-3.84, 2.52, 23.82], [-1.21, 0.02, 24.0], [-2.33, 3.46, 24.78], [-5.53, 1.82, 24.74], [-10.01, 3.82, 7.2], [-12.58, 1.13, 7.39], [-13.84, 2.53, 8.13], [-11.25, 4.99, 8.32], [-12.32, 3.43, 9.0], [-14.96, 1.29, 9.25], [-14.93, 3.79, 9.79], [-12.31, 0.84, 10.13], [-11.23, 2.52, 10.72], [-13.87, 5.01, 11.05], [-12.86, 3.27, 11.62], [-10.21, 1.26, 12.04], [-10.22, 3.77, 12.35], [-12.9, 0.69, 12.84], [-13.88, 2.52, 13.35], [-11.19, 0.0, 13.7], [-12.18, 3.21, 14.21], [-14.84, 1.26, 14.75], [-14.84, 3.78, 14.91], [-12.18, 0.69, 15.45], [-11.19, 2.52, 15.97], [-13.88, 0.0, 16.31], [-12.9, 3.21, 16.82], [-10.23, 1.26, 17.36], [-10.23, 3.78, 17.52], [-12.9, 0.69, 18.06], [-13.88, 2.52, 18.58], [-11.19, 0.0, 18.92], [-12.18, 3.21, 19.44], [-14.85, 1.26, 19.93], [-14.82, 3.79, 20.18], [-12.19, 0.73, 20.7], [-11.16, 2.49, 21.23], [-13.85, 0.0, 21.55], [-12.78, 3.3, 22.18], [-10.23, 1.2, 22.56], [-10.2, 3.71, 22.93], [-12.91, 0.74, 23.5], [-13.82, 2.58, 23.91], [-11.25, 4.85, 24.24], [-12.34, 3.35, 25.01], [-0.33, 1.67, 24.89], [-11.36, 3.45, 37.6], [-3.83, 4.39, 37.59], [-5.19, 1.92, 37.49], [-12.71, 0.88, 37.5], [-7.68, 2.02, 37.33], [-0.16, 0.78, 37.33], [-2.33, 1.88, 36.82], [-9.85, 0.91, 36.83], [-14.1, 3.4, 36.59], [-6.58, 4.43, 36.58], [-9.27, 3.49, 35.61], [-1.75, 4.34, 35.6], [-4.33, 0.65, 35.16], [-11.85, 2.16, 35.17], [-11.89, 4.68, 35.13], [-4.37, 3.16, 35.12], [-6.93, 1.86, 34.87], [-14.45, 0.95, 34.86], [-2.01, 1.93, 33.77], [-9.52, 0.87, 33.77], [-13.96, 3.37, 33.45], [-6.44, 4.48, 33.45], [-8.53, 3.18, 33.32], [-1.0, 4.68, 33.31], [-10.92, 3.38, 32.86], [-3.4, 4.47, 32.85], [-4.82, 1.83, 32.53], [-12.31, 0.96, 32.53], [-14.86, 0.97, 31.58], [-7.37, 1.84, 31.58], [-8.76, 4.5, 31.21], [-1.2, 3.34, 31.25], [-11.17, 4.67, 30.74], [-3.63, 3.14, 30.84], [-5.74, 4.49, 30.68], [-13.23, 3.32, 30.64], [-2.63, 0.81, 30.36], [-10.14, 1.96, 30.26], [-12.79, 0.88, 29.2], [-5.29, 1.95, 29.33], [-7.81, 3.27, 28.87], [-0.23, 4.57, 28.97], [-0.27, 2.04, 28.89], [-7.81, 0.77, 28.85], [-10.4, 4.44, 28.43], [-2.82, 3.39, 28.59], [-5.43, 4.62, 27.69], [-13.03, 3.29, 27.27], [-2.39, 0.72, 27.45], [-9.79, 2.02, 27.06], [-12.09, 0.81, 26.83], [-4.35, 2.05, 27.05], [-14.58, 0.64, 26.52], [-6.7, 2.28, 26.39], [-8.45, 4.64, 26.33], [-0.96, 3.25, 26.36]], "largest_force_eV_per_A": 0.062}, "notes_on_the_results": {"warnings": ["HfO₂'s bare levels, and so the dipole, are those of its partly filled plane, and may be far from a real surface's. So may the line-up, where the crystals hardly bond."]}, "run_times": ["structure search with the learned potential PET-MAD and D3 (182 atoms): 620 s on 16 vCPUs (AMD EPYC).", "r²SCAN+rVV10 potentials and edges of a bulk crystal in our DFT code (12 atoms): 10 s on 16 vCPUs (Intel Xeon).", "HSE06 band edges of a bulk crystal in our DFT code (12 atoms): 11 s on 16 vCPUs (AMD EPYC).", "r²SCAN+rVV10 relaxation of a slab in our DFT code, 3 runs (56 to 182 atoms): 156 to 3,305 s each on 16 vCPUs (AMD EPYC, Intel Xeon).", "r²SCAN+rVV10 single point of a slab in our DFT code, 3 runs (56 to 182 atoms): 60 to 542 s each on 16 vCPUs (Intel Xeon)."]}